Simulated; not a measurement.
{"formula": "SrCu7Zn5", "space_group": "Imm2", "property": "Bader charges", "method": {"name": "r²SCAN, with Bader's analysis of the density", "program": "our DFT code", "known_error": "In our tests on over 100 crystals, our DFT code's and VASP's mean charges of an element differed by 0.01 e in the median, and by about 0.3 e at most, in perchlorates, where our DFT code's match a calculation with all the electrons."}, "notes": ["Sites are numbered by element in the order of the structure's list, and are given only where an element's atoms differ by 0.05 e or more.", "A Bader charge is not an oxidation state: in a salt it's usually smaller, and in an alloy it also counts how the atoms share the space.", "Our own script averages the atoms' charges, and gives any maximum of the density on a bond between two like atoms of a non-metal or metalloid to those atoms.", "Electrons between the atoms, as in an electride, count as an atom's unless the density has a maximum there."], "values": {"mean_charges_e": {"Sr": 1.35, "Cu": -0.17, "Zn": -0.04}, "charges_of_unlike_sites_e": {"Cu1": -0.13, "Cu2": -0.07, "Cu3": -0.25, "Cu4": -0.25, "Cu5": -0.11}, "mean_basin_volumes_Å3": {"Sr": 17.4, "Cu": 14.3, "Zn": 14.0}}, "structure": {"cell": {"a": 4.865, "b": 8.803, "c": 8.758}, "sites": [["Sr", "2a", 0, 0, 0], ["Cu", "2a", 0, 0, 0.3611], ["Cu", "2a", 0, 0, 0.644], ["Cu", "2b", 0, 0.5, 0.2584], ["Cu", "4d", 0, 0.2538, 0.5047], ["Cu", "4d", 0, 0.358, 0.0057], ["Zn", "2b", 0, 0.5, 0.7472], ["Zn", "8e", 0.2489, 0.2532, 0.2547]], "relaxed_in": "r²SCAN", "starting_structure": "a guess, made by putting other elements into a known structure and scaling its cell"}, "ground_state": {"method": "r²SCAN", "program": "our DFT code", "energy_above_hull_meV_per_atom": 71, "magnetic_order": "none"}, "run_times": {"this_property": ["Our DFT code, r²SCAN single point with Bader charges (13 atoms, 500 k-points): 46 s on 16 vCPUs (Intel Xeon)."]}}